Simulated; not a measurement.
{"reaction": "Ni(CO)3 + HCl → NiHCl(CO)3", "what": "Oxidative addition in the gas: the metal inserts into the Cl–H bond of HCl.", "about": "One reaction of two uncharged molecules in the gas. The first is a precursor for atomic layer or chemical vapour deposition, a fragment of one or the product of its earlier exchanges, and the other a co-reactant, etchant, by-product or radical that it may meet. Such reactions run where doses overlap, and are only analogues of those on a surface. The reaction was listed by rule, so the same pair may react faster in another way, and its molecules may never have been made. Each is taken as a monomer, though some, such as BH3 and many of Al's, dimerise. Formulas show which atoms are joined, and no multiple bonds.", "method": {"program": "PySCF 2.15.1, in Gaussian basis sets with density fitting. Elements beyond Kr have scalar-relativistic core potentials, and lighter ones no relativity.", "search": "The learned potential OrbMol-v2 searched each molecule's shapes, conformers and spins. It sought the path from random guesses with the bonds half made, and by drawing the free molecules together, and followed each saddle down on both sides. Isomers of one complex are taken to interconvert freely.", "structures": "The lowest few forms of each molecule and the lowest path's saddles were relaxed in ωB97X-D3(BJ), in def2-TZVP with def2-SVP on C and H. So were that path's intermediates, and the reactants' complex and the deepest one where the potential binds them by over 34 kJ/mol, in one whole spin. That functional also gave the harmonic vibrations (by finite differences), the dipoles, the Mayer bond orders and the Hirshfeld charges, whose free atoms are spherical, spin-restricted Hartree–Fock ones.", "energies": "Single points on those structures in def2-TZVPD, with no counterpoise correction. ωB97M-V is the main method, and each molecule has the spin that is lowest in it. Open shells are unrestricted, and so is a singlet saddle, pair's complex or molecule with a partly filled d shell, where ωB97X-D3(BJ) finds that lower. Those states were tested for stability only in that functional, from which the others start. The d⁰ molecules of Cr, Ru and Os were tested too, unless a doubt says otherwise, but are taken as open shells only where all four functionals prefer that by 8 kJ/mol or more, since exact exchange favours it. Other singlet molecules are restricted and untested. r²SCAN has no exact exchange, and usually puts barriers too low. Spin–orbit coupling is left out, but for the levels of free O, OH and halogen atoms, which are from separate first-order PBE0 runs in our DFT code.", "CCSD(T)": "On restricted Hartree–Fock orbitals with a frozen core, in def2-TZVPP, plus MP2's change on going to def2-QZVPP. It isn't extrapolated to a complete basis. Transition metals' outer s and p shells, and the d shells of Ga to Br and In to I, are correlated in these valence bases with no counterpoise correction, which overbinds their saddles and complexes (by up to 26 kJ/mol, or 39%, in a few tests in MP2).", "thermal_terms": "Ideal gases at 1 bar, of rigid rotors with unscaled harmonic vibrations, each in one conformer. The entropy of modes under about 100 cm⁻¹ is damped by Grimme's formula. All the methods share these terms."}, "known_errors": ["Against measurements on small molecules, ωB97M-V missed three of our five marks. Its reaction enthalpies are off by 7 kJ/mol on average (8%) in 27 cases with no transition metal, which passed, and by 20 (24%) in 14 with one, which missed. Its 16 rates of abstraction are off threefold on average, which passed. Its 12 other rates are off twentyfold, and their changes between like cases by 106%, which missed. The worst are its only two of transition metals: Ti(NMe2)4 with NH3 is ten million times too slow, for no known reason, and Fe(CO)4 with H2, which changes spin, 20,000 times too fast. Its 20 activation energies are off by 7 kJ/mol (42%), which missed. In that order CCSD(T), which lacks that Ti case, is off by 6%, 16%, elevenfold, eightfold and 21%. Four more cases have no calculated rate. Nearly all the rates are of silanes and germanes, and none is of Mo, W, Ru, Rh or Ir, nor of an exchange between centres, a silylation, an addition to an oxo or a transfer of O.", "In 47 random cases with a rate, most of them small, a separate search from other random starts gave one over ten times higher in 1 (2%), by 300,000 times, and over ten times lower in 2.", "DFT refines only the potential's lowest saddle for a stage, unless that fails. "], "molecules": {"Ni(CO)3": {"spin": "singlet", "charges_e": ["Ni -0.04"], "dipole_D": 0.0, "symmetry_number": 6}, "HCl": {"spin": "singlet", "reacting_bonds": ["Cl–H 1.28 Å, order 0.99"], "charges_e": ["Cl -0.13"], "dipole_D": 1.26, "symmetry_number": 1}, "NiHCl(CO)3": {"spin": "singlet", "reacting_bonds": ["Ni–Cl 2.22 Å, order 0.84", "Ni–H 1.44 Å, order 0.81"], "charges_e": ["Ni +0.01"], "dipole_D": 4.06, "symmetry_number": 3}}, "the_parted_bond_in_the_product": "Cl–H 3.66 Å, order 0.04", "reaction_enthalpy_at_298_K_kJ_mol": {"ωB97M-V": 14.6, "PW6B95-D3(BJ)": 26.9, "PBE0-D3(BJ)": 26.7, "r²SCAN-D4": 19.7, "CCSD(T)": 6.6, "range": "20.3 kJ/mol, 107% of their mean size", "signs": "agree"}, "of_which_zero_point_kJ_mol": 6.3, "reaction_entropy_at_298_K_J_mol_K": -135.9, "ωB97M-V_reaction_free_energy_at_1_bar_kJ_mol": {"100 °C": 65.7, "200 °C": 79.8, "300 °C": 93.8, "400 °C": 107.8}, "paths": [{"whole_spin": "singlet", "tries": 192, "path": "The lowest found, which DFT didn't confirm whole, so it has no rate. A lower one may exist.", "stages": [{"no_saddle_in_DFT": "The potential has one between the reactants' complex and the product. DFT converged one from it, but its descents didn't reach those minima.", "electronic_energy_of_the_potentials_saddle_over_the_free_reactants_kJ_mol": {"ωB97M-V": 55.9, "PW6B95-D3(BJ)": 64.0, "PBE0-D3(BJ)": 63.8, "r²SCAN-D4": 64.5, "range": "8.6 kJ/mol, 14% of their mean size", "signs": "agree"}}]}], "doubts": ["Some of these results are doubtful; see the notes after them."], "notes_on_the_results": {"doubts": ["CCSD(T) is unsure for NiHCl(CO)3, whose T1 diagnostic is 0.050."]}, "run_times": ["search over shapes, conformers and spins, with the learned potential OrbMol-v2, 3 runs (2 to 9 atoms): 10 to 35 s each on 4 vCPUs (AMD EPYC).", "ωB97X-D3(BJ) relaxations and vibrations, and single points in four functionals, in PySCF, 2 runs (7 to 9 atoms): 214 to 1,380 s each on 8 vCPUs (AMD EPYC, Intel Xeon).", "ωB97X-D3(BJ) relaxations and vibrations, and single points in four functionals, in PySCF (2 atoms): 8 s on 4 vCPUs (AMD EPYC).", "search for a reaction's path, with the learned potential OrbMol-v2, 2 runs (9 atoms): 242 to 374 s each on 16 vCPUs (AMD EPYC).", "ωB97X-D3(BJ) saddle search and vibrations, and single points in four functionals, in PySCF (9 atoms): 2,779 s on 8 vCPUs (Intel Xeon).", "CCSD(T) in a triple-zeta basis, and MP2 in that and a quadruple-zeta one, in PySCF, 2 runs (7 to 9 atoms): 718 to 1,550 s each on 16 vCPUs (AMD EPYC, Intel Xeon).", "CCSD(T) in a triple-zeta basis, and MP2 in that and a quadruple-zeta one, in PySCF (2 atoms): 4 s on 4 vCPUs (AMD EPYC)."]}